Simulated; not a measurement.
{"series": "Paramagnetic pairs with Ga on a site of Zn in crystalline InGaZnO₄, with Ga and Zn ordered in rows, at the charge 0", "what_changes": "its partner (a small v is a vacancy)", "about": "These values are gathered from the members' own records, and the series may have further members that aren't given here. A pair of members is compared in the methods that have both. The methods disagree on it if two put it in opposite orders, each by more than any stated margin, and it's otherwise too close to tell if one is within that margin. Signs are counted likewise. A percentage is null where the mean size is within the margin. Agreement between methods doesn't show that they're right.", "quantities": [{"quantity": "the principal hyperfine coupling of ⁶⁹Ga, for the shell and along the axis where it's largest in HSE06, in MHz", "methods_and_checks": ["These are calculated by DFT in VASP, in HSE06, a dielectric-dependent PBE0, r²SCAN and PBEsol, all at HSE06's static structure, with no spin–orbit coupling. Even in the hybrids, a small isotropic part can be off by tens of per cent or more for that reason, as each record's tests on radicals show. Each cell has one k-point. For the same spin density a coupling goes as 1/S. Against measured couplings, HSE06's median error in size was 7% for nuclei other than transition-metal guests' own, which passed our check, and 39% for those, which missed it: d³ and d⁵ ions were too small, and the d⁷ and d⁸ ions of Co, Ni and Cu too large."], "members": [{"member": "O_i, S = 1/2", "note": "never the lowest charge", "HSE06": -110.0, "DD-PBE0": -110.0, "r²SCAN": -97.9, "PBEsol": -75.4}, {"member": "v_Zn, S = 1/2", "note": "never the lowest charge", "HSE06": -7.3, "DD-PBE0": -7.11, "r²SCAN": -11.0, "PBEsol": -9.39}], "agreement": {"margin": 1.0, "all methods": {"on_each_member's_sign": {"agree": 2, "disagree": 0}, "on_each_pair's_order": {"agree": 1, "disagree": 0}}, "DD-PBE0 against HSE06": {"on_each_member's_sign": {"agree": 2, "disagree": 0}, "on_each_pair's_order": {"agree": 1, "disagree": 0}, "mean_difference": 0.095, "mean_absolute_difference_as_percent_of_the_mean_size": 0.2, "mean_absolute_difference_in_changes_between_members_as_percent_of_their_mean_size": 0.2}, "r²SCAN against HSE06": {"on_each_member's_sign": {"agree": 2, "disagree": 0}, "on_each_pair's_order": {"agree": 1, "disagree": 0}, "mean_difference": 4.2, "mean_absolute_difference_as_percent_of_the_mean_size": 13.5, "mean_absolute_difference_in_changes_between_members_as_percent_of_their_mean_size": 15.4}, "PBEsol against HSE06": {"on_each_member's_sign": {"agree": 2, "disagree": 0}, "on_each_pair's_order": {"agree": 1, "disagree": 0}, "mean_difference": 16.3, "mean_absolute_difference_as_percent_of_the_mean_size": 31.3, "mean_absolute_difference_in_changes_between_members_as_percent_of_their_mean_size": 35.7}}}, {"quantity": "the principal hyperfine coupling of ¹¹⁵In, for the shell and along the axis where it's largest in HSE06, in MHz", "methods_and_checks": ["These are calculated by DFT in VASP, in HSE06, a dielectric-dependent PBE0, r²SCAN and PBEsol, all at HSE06's static structure, with no spin–orbit coupling. Even in the hybrids, a small isotropic part can be off by tens of per cent or more for that reason, as each record's tests on radicals show. Each cell has one k-point. For the same spin density a coupling goes as 1/S. Against measured couplings, HSE06's median error in size was 7% for nuclei other than transition-metal guests' own, which passed our check, and 39% for those, which missed it: d³ and d⁵ ions were too small, and the d⁷ and d⁸ ions of Co, Ni and Cu too large."], "members": [{"member": "O_i, S = 1/2", "note": "never the lowest charge", "HSE06": 3.37, "DD-PBE0": 3.33, "r²SCAN": 3.3, "PBEsol": 2.87}, {"member": "v_Zn, S = 1/2", "note": "never the lowest charge", "HSE06": -170.0, "DD-PBE0": -167.0, "r²SCAN": -176.0, "PBEsol": -135.0}], "agreement": {"margin": 1.0, "all methods": {"on_each_member's_sign": {"agree": 2, "disagree": 0}, "on_each_pair's_order": {"agree": 1, "disagree": 0}}, "DD-PBE0 against HSE06": {"on_each_member's_sign": {"agree": 2, "disagree": 0}, "on_each_pair's_order": {"agree": 1, "disagree": 0}, "mean_difference": 1.48, "mean_absolute_difference_as_percent_of_the_mean_size": 1.8, "mean_absolute_difference_in_changes_between_members_as_percent_of_their_mean_size": 1.8}, "r²SCAN against HSE06": {"on_each_member's_sign": {"agree": 2, "disagree": 0}, "on_each_pair's_order": {"agree": 1, "disagree": 0}, "mean_difference": -3.04, "mean_absolute_difference_as_percent_of_the_mean_size": 3.5, "mean_absolute_difference_in_changes_between_members_as_percent_of_their_mean_size": 3.4}, "PBEsol against HSE06": {"on_each_member's_sign": {"agree": 2, "disagree": 0}, "on_each_pair's_order": {"agree": 1, "disagree": 0}, "mean_difference": 17.2, "mean_absolute_difference_as_percent_of_the_mean_size": 20.5, "mean_absolute_difference_in_changes_between_members_as_percent_of_their_mean_size": 20.5}}}, {"quantity": "the principal hyperfine coupling of ¹⁷O, for the shell and along the axis where it's largest in HSE06, in MHz", "methods_and_checks": ["These are calculated by DFT in VASP, in HSE06, a dielectric-dependent PBE0, r²SCAN and PBEsol, all at HSE06's static structure, with no spin–orbit coupling. Even in the hybrids, a small isotropic part can be off by tens of per cent or more for that reason, as each record's tests on radicals show. Each cell has one k-point. For the same spin density a coupling goes as 1/S. Against measured couplings, HSE06's median error in size was 7% for nuclei other than transition-metal guests' own, which passed our check, and 39% for those, which missed it: d³ and d⁵ ions were too small, and the d⁷ and d⁸ ions of Co, Ni and Cu too large."], "members": [{"member": "O_i, S = 1/2", "note": "never the lowest charge", "HSE06": -239.0, "DD-PBE0": -238.0, "r²SCAN": -261.0, "PBEsol": -194.0}, {"member": "v_Zn, S = 1/2", "note": "never the lowest charge", "HSE06": -298.0, "DD-PBE0": -299.0, "r²SCAN": -292.0, "PBEsol": -168.0}], "agreement": {"margin": 1.0, "all methods": {"on_each_member's_sign": {"agree": 2, "disagree": 0}, "on_each_pair's_order": {"agree": 0, "disagree": 1}}, "DD-PBE0 against HSE06": {"on_each_member's_sign": {"agree": 2, "disagree": 0}, "on_each_pair's_order": {"agree": 1, "disagree": 0}, "mean_difference": 0.0, "mean_absolute_difference_as_percent_of_the_mean_size": 0.4, "mean_absolute_difference_in_changes_between_members_as_percent_of_their_mean_size": 3.4}, "r²SCAN against HSE06": {"on_each_member's_sign": {"agree": 2, "disagree": 0}, "on_each_pair's_order": {"agree": 1, "disagree": 0}, "mean_difference": -8.0, "mean_absolute_difference_as_percent_of_the_mean_size": 5.2, "mean_absolute_difference_in_changes_between_members_as_percent_of_their_mean_size": 47.5}, "PBEsol against HSE06": {"on_each_member's_sign": {"agree": 2, "disagree": 0}, "on_each_pair's_order": {"agree": 0, "disagree": 1}, "mean_difference": 87.5, "mean_absolute_difference_as_percent_of_the_mean_size": 32.6, "mean_absolute_difference_in_changes_between_members_as_percent_of_their_mean_size": 144.1}}}, {"quantity": "the principal hyperfine coupling of ⁶⁷Zn, for the shell and along the axis where it's largest in HSE06, in MHz", "methods_and_checks": ["These are calculated by DFT in VASP, in HSE06, a dielectric-dependent PBE0, r²SCAN and PBEsol, all at HSE06's static structure, with no spin–orbit coupling. Even in the hybrids, a small isotropic part can be off by tens of per cent or more for that reason, as each record's tests on radicals show. Each cell has one k-point. For the same spin density a coupling goes as 1/S. Against measured couplings, HSE06's median error in size was 7% for nuclei other than transition-metal guests' own, which passed our check, and 39% for those, which missed it: d³ and d⁵ ions were too small, and the d⁷ and d⁸ ions of Co, Ni and Cu too large."], "members": [{"member": "O_i, S = 1/2", "note": "never the lowest charge", "HSE06": -13.9, "DD-PBE0": -13.8, "r²SCAN": -15.5, "PBEsol": -11.1}, {"member": "v_Zn, S = 1/2", "note": "never the lowest charge", "HSE06": -2.69, "DD-PBE0": -2.6, "r²SCAN": -5.43, "PBEsol": -5.86}], "agreement": {"margin": 1.0, "all methods": {"on_each_member's_sign": {"agree": 2, "disagree": 0}, "on_each_pair's_order": {"agree": 1, "disagree": 0}}, "DD-PBE0 against HSE06": {"on_each_member's_sign": {"agree": 2, "disagree": 0}, "on_each_pair's_order": {"agree": 1, "disagree": 0}, "mean_difference": 0.095, "mean_absolute_difference_as_percent_of_the_mean_size": 1.1, "mean_absolute_difference_in_changes_between_members_as_percent_of_their_mean_size": 0.1}, "r²SCAN against HSE06": {"on_each_member's_sign": {"agree": 2, "disagree": 0}, "on_each_pair's_order": {"agree": 1, "disagree": 0}, "mean_difference": -2.17, "mean_absolute_difference_as_percent_of_the_mean_size": 26.2, "mean_absolute_difference_in_changes_between_members_as_percent_of_their_mean_size": 10.2}, "PBEsol against HSE06": {"on_each_member's_sign": {"agree": 2, "disagree": 0}, "on_each_pair's_order": {"agree": 1, "disagree": 0}, "mean_difference": -0.185, "mean_absolute_difference_as_percent_of_the_mean_size": 36.0, "mean_absolute_difference_in_changes_between_members_as_percent_of_their_mean_size": 53.3}}}]}